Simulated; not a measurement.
{"formula": "Li4CrPo3O12", "space_group": "P2", "property": "orbital make-up of the electronic states", "method": {"name": "r²SCAN, with Löwdin's projections of the states", "program": "our DFT code", "known_error": "In our tests on 61 crystals, our DFT code and VASP agreed within 0.05 eV on a centre and 1 point on a share nine times in ten, but another choice of orbitals often changes a share by 10 to 60% of itself, and typically moves a centre by 0.1 eV, or by 0.3 for an early metal's d and 0.7 for a metal's p."}, "notes": ["Our DFT code projects the states on free atoms' orbitals, made orthogonal by Löwdin's method, and our own script averages over energy, so counts and shares are approximate.", "A shell's centre is the mean energy of the middle 80% of its filled states, over all its element's atoms, and its marks are the means around their 10% and 90% points. Its count includes its share of the bonds, so a formally empty shell has one too.", "What a shell has below the lowest energy that is counted, as in the 2s bands of N, O and F, is left out, so its count can be short.", "Energies are from the valence-band top, and states are counted down to −12 eV. A shell may have gaps between its marks, so its centre is a mean and needn't be a level. Weight in a distant band can pull a mark far out, and the centre too.", "The shares of the highest filled and the lowest empty state are means over any states that are degenerate with them. Those within 0.3 eV can differ, since a flatter band nearby can outweigh that state.", "The rest of the states lies in shells that aren't named, such as most elements' outer s, or in no orbital, as between the atoms. Most metals' empty p shells aren't projected on, so their neighbours' counts and shares take in part of that weight.", "These states are calculated without spin–orbit coupling, which would split Po 6p.", "The remaining notes are on the crystal's structure and ground state.", "Nearly all the compounds of Po from which the hull is built are copies of like elements' compounds, so a missing competing phase is likelier than usual.", "r²SCAN can choose the wrong magnetic order, or give one to a crystal that really has none."], "caution": "The crystal's structure or ground state is in some doubt; see the notes after the results.", "structure": {"cell": {"a": 4.99, "b": 8.959, "c": 5.297, "beta": 93.68}, "sites": [["Li", "1a", 0, 0, 0], ["Li", "1b", 0, 0.3991, 0.5], ["Li", "1c", 0.5, 0.8175, 0], ["Li", "1d", 0.5, 0.4999, 0.5], ["Cr", "1a", 0, 0.5871, 0], ["Po", "1b", 0, 0.761, 0.5], ["Po", "1c", 0.5, 0.3016, 0], ["Po", "1d", 0.5, 0.0856, 0.5], ["O", "2e", 0.2029, 0.7465, 0.1728], ["O", "2e", 0.2046, 0.5909, 0.6977], ["O", "2e", 0.2346, 0.918, 0.686], ["O", "2e", 0.2404, 0.4532, 0.1604], ["O", "2e", 0.2731, 0.1332, 0.1454], ["O", "2e", 0.2906, 0.2801, 0.6595]], "relaxed_in": "r²SCAN", "starting_structure": "a guess, made by putting other elements into another crystal's structure, with its cell estimated from like compounds, by learned potentials and a fit to DFT's volumes"}, "values": {"filled_shells": {"Cr 3d": {"electrons_per_atom": 3.9, "centre_eV": -3.09, "lower_mark_eV": -5.6, "upper_mark_eV": -0.4}, "Po 6p": {"electrons_per_atom": 1.4, "centre_eV": -5.29, "lower_mark_eV": -6.2, "upper_mark_eV": -3.3}, "O 2p": {"electrons_per_atom": 5.0, "centre_eV": -2.91, "lower_mark_eV": -5.6, "upper_mark_eV": -1.2}}, "shares_within_0.3_eV_of_the_valence_band_top_percent": {"O 2p": 75, "Cr 3d": 8, "Po 6p": 1, "the rest": 16}, "shares_within_0.3_eV_of_the_conduction_band_bottom_percent": {"Cr 3d": 58, "O 2p": 35, "Po 6p": 1, "the rest": 6}, "shares_of_the_highest_filled_state_percent": {"O 2p": 74, "Cr 3d": 10, "Po 6p": 1, "the rest": 16}, "shares_of_the_lowest_empty_state_percent": {"Cr 3d": 57, "O 2p": 35, "Po 6p": 1, "the rest": 7}}, "ground_state": {"method": "r²SCAN", "program": "our DFT code", "energy_above_hull_meV_per_atom": 152, "magnetic_order": "antiferromagnetic"}, "notes_on_the_results": {"notes": ["The remaining notes are on the crystal's structure and ground state.", "The ground state's band edges weren't searched for again with spin–orbit coupling, so its gap with that may be too wide.", "Without a U, the gap in r²SCAN of a compound with moments on an open d shell can be several times too narrow."]}, "run_times": {"this_property": ["Our DFT code, r²SCAN single point with density of states (40 atoms, 4×4×4 k-mesh, 448-point k-mesh for the density of states, spin-polarised): 19 min on 16 vCPUs (Intel Xeon)."]}}